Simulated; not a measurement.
{"formula": "La4Pt9Al24", "space_group": "P-1", "property": "orbital make-up of the electronic states", "method": {"name": "r²SCAN, with Löwdin's projections of the states", "program": "our DFT code", "known_error": "In our tests on 61 crystals, our DFT code and VASP agreed within 0.05 eV on a centre and 1 point on a share nine times in ten, but another choice of orbitals often changes a share by 10 to 60% of itself, and typically moves a centre by 0.1 eV, or by 0.3 for an early metal's d and 0.7 for a metal's p."}, "notes": ["Our DFT code projects the states on free atoms' orbitals, made orthogonal by Löwdin's method, and our own script averages over energy, so counts and shares are approximate.", "A shell's centre is the mean energy of the middle 80% of its filled states, over all its element's atoms, and its marks are the means around their 10% and 90% points. Its count includes its share of the bonds, so a formally empty shell has one too.", "Energies are from the Fermi level, and states are counted down to −12 eV, or −17 for La 5d and Al 3p. A shell may have gaps between its marks, so its centre is a mean and needn't be a level. Weight in a distant band can pull a mark far out, and the centre too.", "Densities of states are of both spins, and are converged to about 5%, except beside narrow peaks and in dips. Those at the Fermi level are averaged over about 0.1 eV, so beside a steep edge they take in its tail.", "The rest of the states lies in shells that aren't named, such as most elements' outer s, or in no orbital, as between the atoms. Most metals' empty p shells aren't projected on, so their neighbours' counts and shares take in part of that weight.", "The d shell of La is wide enough to take in part of the neighbours' states, so its weight in the filled states and at the Fermi level can be too high.", "The f shell of La is empty in the free atom, so its count is mixed in from other states, and its weight in the filled states and at the Fermi level depends much on the projection.", "These states are calculated without spin–orbit coupling, which would split Pt 5d."], "structure": {"cell": {"a": 7.576, "b": 7.577, "c": 13.345, "alpha": 79.09, "beta": 84.57, "gamma": 60.16}, "sites": [["La", "2i", 0.0015, 0.7317, 0.8077], ["La", "2i", 0.3324, 0.0626, 0.8076], ["Pt", "1a", 0, 0, 0], ["Pt", "2i", 0.0056, 0.1159, 0.6357], ["Pt", "2i", 0.3293, 0.3292, 0.0001], ["Pt", "2i", 0.3279, 0.4545, 0.6353], ["Pt", "2i", 0.3328, 0.2064, 0.3643], ["Al", "2i", -0.0003, 0.8146, 0.5574], ["Al", "2i", 0.0031, 0.649, 0.0527], ["Al", "2i", 0.0086, 0.5538, 0.3369], ["Al", "2i", 0.1347, 0.8035, 0.1855], ["Al", "2i", 0.3336, 0.1472, 0.5574], ["Al", "2i", 0.3326, 0.52, 0.4411], ["Al", "2i", 0.3336, 0.9792, 0.0526], ["Al", "2i", 0.3341, 0.8782, 0.3369], ["Al", "2i", 0.3361, 0.4022, 0.1841], ["Al", "2i", 0.3353, 0.6785, 0.9587], ["Al", "2i", 0.3427, 0.7698, 0.6618], ["Al", "2i", 0.4631, 0.3974, 0.8159]], "relaxed_in": "r²SCAN", "starting_structure": "a guess, made by putting other elements into another crystal's structure, and relaxing or resizing it with learned potentials"}, "values": {"filled_shells": {"La 5d": {"electrons_per_atom": 2.6, "centre_eV": -2.53, "lower_mark_eV": -6.5, "upper_mark_eV": -0.5}, "La 4f": {"electrons_per_atom": 0.2, "centre_eV": -2.02, "lower_mark_eV": -5.3, "upper_mark_eV": -0.3}, "Pt 5d": {"electrons_per_atom": 9.0, "centre_eV": -4.39, "lower_mark_eV": -5.9, "upper_mark_eV": -2.7}, "Al 3p": {"electrons_per_atom": 2.1, "centre_eV": -3.69, "lower_mark_eV": -8.2, "upper_mark_eV": -0.7}}, "states_at_the_fermi_level_per_eV_per_atom": 0.2, "mean_states_per_eV_per_atom_in_ranges_from_the_fermi_level": {"−1.5 to 0 eV": 0.43, "−0.3 to 0 eV": 0.23, "0 to 0.3 eV": 0.16, "0 to 1.5 eV": 0.19}, "shares_at_the_fermi_level_percent": {"Al 3p": 50, "La 5d": 22, "Pt 5d": 11, "La 4f": 3, "the rest": 15}, "states_at_the_fermi_level_per_eV_per_atom_of_its_element": {"La 5d": 0.4, "La 4f": 0.05, "Pt 5d": 0.088, "Al 3p": 0.15}}, "ground_state": {"method": "r²SCAN", "program": "our DFT code", "energy_above_hull_meV_per_atom": 0, "magnetic_order": "none"}, "notes_on_the_results": {"notes": ["Within 1.5 eV of the Fermi level the density of states, per eV and atom and averaged over about 0.1 eV, is highest (0.59) at −0.90 eV. It stays above half of that from −2.93 to −0.33 eV, which reaches beyond those 1.5 eV. Within 1.5 eV of the Fermi level it is lowest (0.056) at +0.85 eV."]}, "run_times": {"this_property": ["Our DFT code, r²SCAN single point with density of states (37 atoms, 108 k-points, 500-point k-mesh for the density of states): 6.7 min on 16 vCPUs (AMD EPYC)."]}}